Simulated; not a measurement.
{"series": "Ordered monolayers: R = ethyl; bare Mo(110); 4.09 molecules per nm²", "what_changes": "the head", "about": "These values are gathered from the members' own records, and the series may have further members that aren't given here. A pair of members is compared in the methods that have both. The methods disagree on it if two put it in opposite orders, each by more than any stated margin, and it's otherwise too close to tell if one is within that margin. Signs are counted likewise. A percentage is null where the mean size is within the margin. Agreement between methods doesn't show that they're right.", "quantities": [{"quantity": "the energy of the equation, per molecule, in eV", "methods_and_checks": ["Plane-wave PAW DFT in VASP 6.6.1, at 0 K with no vibrations. rev-vdW-DF2 relaxed the structures, and r²SCAN+rVV10, optB88-vdW and BEEF-vdW are single points on those. These calculations missed our marks against measured monolayers, as their changes of work function are off by 69 to 87%, mostly too negative, and their energies are unchecked. A second, harder search of 55 random layers found a packing over 0.1 eV lower for 3 of them, by up to 0.3 eV (16%). It moved their changes of work function, which depend strongly on the packing, by about 0.14 eV (12%) on average, and by up to 1.6 eV."], "members": [{"member": "R–COOH → RCOO* + ½ H₂", "note": "A carboxylate has bent over, and binds through its carbon too, with two single C–O bonds. Its dipole is unlike the upright form's.", "rev-vdW-DF2": -2.39, "r²SCAN+rVV10": -2.51, "optB88-vdW": -2.47, "BEEF-vdW": -1.83}, {"member": "R–PO(OH)₂ → RPO₃H* + ½ H₂", "rev-vdW-DF2": -2.83, "r²SCAN+rVV10": -3.06, "optB88-vdW": -2.99, "BEEF-vdW": -2.27}, {"member": "R–SH → RS* + ½ H₂", "rev-vdW-DF2": -2.59, "r²SCAN+rVV10": -2.75, "optB88-vdW": -2.57, "BEEF-vdW": -2.25}], "agreement": {"margin": 0.1, "all methods": {"on_each_member's_sign": {"agree": 3, "disagree": 0}, "on_each_pair's_order": {"agree": 1, "disagree": 0, "too_close_to_tell": 2}}, "r²SCAN+rVV10 against rev-vdW-DF2": {"on_each_member's_sign": {"agree": 3, "disagree": 0}, "on_each_pair's_order": {"agree": 3, "disagree": 0}, "mean_difference": -0.17, "mean_absolute_difference_as_percent_of_the_mean_size": 6.5, "mean_absolute_difference_in_changes_between_members_as_percent_of_their_mean_size": 25.0}, "optB88-vdW against rev-vdW-DF2": {"on_each_member's_sign": {"agree": 3, "disagree": 0}, "on_each_pair's_order": {"agree": 2, "disagree": 0, "too_close_to_tell": 1}, "mean_difference": -0.0733, "mean_absolute_difference_as_percent_of_the_mean_size": 3.3, "mean_absolute_difference_in_changes_between_members_as_percent_of_their_mean_size": 40.9}, "BEEF-vdW against rev-vdW-DF2": {"on_each_member's_sign": {"agree": 3, "disagree": 0}, "on_each_pair's_order": {"agree": 2, "disagree": 0, "too_close_to_tell": 1}, "mean_difference": 0.487, "mean_absolute_difference_as_percent_of_the_mean_size": 18.7, "mean_absolute_difference_in_changes_between_members_as_percent_of_their_mean_size": 50.0}}}, {"quantity": "the change of work function, in eV", "methods_and_checks": ["Plane-wave PAW DFT in VASP 6.6.1, at 0 K with no vibrations. rev-vdW-DF2 relaxed the structures, and r²SCAN+rVV10, optB88-vdW and BEEF-vdW are single points on those. These calculations missed our marks against measured monolayers, as their changes of work function are off by 69 to 87%, mostly too negative, and their energies are unchecked. A second, harder search of 55 random layers found a packing over 0.1 eV lower for 3 of them, by up to 0.3 eV (16%). It moved their changes of work function, which depend strongly on the packing, by about 0.14 eV (12%) on average, and by up to 1.6 eV."], "members": [{"member": "R–COOH → RCOO* + ½ H₂", "note": "A carboxylate has bent over, and binds through its carbon too, with two single C–O bonds. Its dipole is unlike the upright form's.", "rev-vdW-DF2": -0.89, "r²SCAN+rVV10": -0.94, "optB88-vdW": -0.83, "BEEF-vdW": -0.7}, {"member": "R–PO(OH)₂ → RPO₃H* + ½ H₂", "rev-vdW-DF2": -2.6, "r²SCAN+rVV10": -2.69, "optB88-vdW": -2.57, "BEEF-vdW": -2.42}, {"member": "R–SH → RS* + ½ H₂", "rev-vdW-DF2": -1.89, "r²SCAN+rVV10": -1.99, "optB88-vdW": -1.86, "BEEF-vdW": -1.7}], "agreement": {"margin": 0.3, "all methods": {"on_each_member's_sign": {"agree": 3, "disagree": 0}, "on_each_pair's_order": {"agree": 3, "disagree": 0}}, "r²SCAN+rVV10 against rev-vdW-DF2": {"on_each_member's_sign": {"agree": 3, "disagree": 0}, "on_each_pair's_order": {"agree": 3, "disagree": 0}, "mean_difference": -0.08, "mean_absolute_difference_as_percent_of_the_mean_size": 4.5, "mean_absolute_difference_in_changes_between_members_as_percent_of_their_mean_size": 2.9}, "optB88-vdW against rev-vdW-DF2": {"on_each_member's_sign": {"agree": 3, "disagree": 0}, "on_each_pair's_order": {"agree": 3, "disagree": 0}, "mean_difference": 0.04, "mean_absolute_difference_as_percent_of_the_mean_size": 2.2, "mean_absolute_difference_in_changes_between_members_as_percent_of_their_mean_size": 1.8}, "BEEF-vdW against rev-vdW-DF2": {"on_each_member's_sign": {"agree": 3, "disagree": 0}, "on_each_pair's_order": {"agree": 3, "disagree": 0}, "mean_difference": 0.187, "mean_absolute_difference_as_percent_of_the_mean_size": 10.4, "mean_absolute_difference_in_changes_between_members_as_percent_of_their_mean_size": 0.6}}}]}